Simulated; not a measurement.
{"formula": "LaCu2AlGe", "space_group": "P4/nmm", "property": "orbital make-up of the electronic states", "method": {"name": "r²SCAN, with Löwdin's projections of the states", "program": "our DFT code", "known_error": "In our tests on 61 crystals, our DFT code and VASP agreed within 0.05 eV on a centre and 1 point on a share nine times in ten, but another choice of orbitals often changes a share by 10 to 60% of itself, and typically moves a centre by 0.1 eV, or by 0.3 for an early metal's d and 0.7 for a metal's p."}, "notes": ["Our DFT code projects the states on free atoms' orbitals, made orthogonal by Löwdin's method, and our own script averages over energy, so counts and shares are approximate.", "A shell's centre is the mean energy of the middle 80% of its filled states, over all its element's atoms, and its marks are the means around their 10% and 90% points. Its count includes its share of the bonds, so a formally empty shell has one too.", "Energies are from the Fermi level, and states are counted down to −12 eV, or −17 for La 5d, Al 3p, Ge 4s and Ge 4p. A shell may have gaps between its marks, so its centre is a mean and needn't be a level. Weight in a distant band can pull a mark far out, and the centre too.", "Densities of states are of both spins, and are converged to about 5%, except beside narrow peaks and in dips. Those at the Fermi level are averaged over about 0.1 eV, so beside a steep edge they take in its tail.", "The rest of the states lies in shells that aren't named, such as most elements' outer s, or in no orbital, as between the atoms. Most metals' empty p shells aren't projected on, so their neighbours' counts and shares take in part of that weight.", "The d shell of La is wide enough to take in part of the neighbours' states, so its weight in the filled states and at the Fermi level can be too high.", "The f shell of La is empty in the free atom, so its count is mixed in from other states, and its weight in the filled states and at the Fermi level depends much on the projection."], "values": {"filled_shells": {"La 5d": {"electrons_per_atom": 2.3, "centre_eV": -2.35, "lower_mark_eV": -7.1, "upper_mark_eV": -0.3}, "La 4f": {"electrons_per_atom": 0.2, "centre_eV": -1.83, "lower_mark_eV": -4.8, "upper_mark_eV": -0.2}, "Cu 3d": {"electrons_per_atom": 9.7, "centre_eV": -3.34, "lower_mark_eV": -4.1, "upper_mark_eV": -2.4}, "Al 3p": {"electrons_per_atom": 2.4, "centre_eV": -2.77, "lower_mark_eV": -6.9, "upper_mark_eV": -0.5}, "Ge 4s": {"electrons_per_atom": 1.4, "centre_eV": -8.69, "lower_mark_eV": -9.8, "upper_mark_eV": -3.7}, "Ge 4p": {"electrons_per_atom": 3.3, "centre_eV": -2.75, "lower_mark_eV": -5.5, "upper_mark_eV": -0.6}}, "states_at_the_fermi_level_per_eV_per_atom": 0.39, "mean_states_per_eV_per_atom_in_ranges_from_the_fermi_level": {"−1.5 to 0 eV": 0.58, "−0.3 to 0 eV": 0.42, "0 to 0.3 eV": 0.36, "0 to 1.5 eV": 0.27}, "shares_at_the_fermi_level_percent": {"La 5d": 35, "Ge 4p": 19, "Al 3p": 19, "Cu 3d": 12, "La 4f": 4, "Ge 4s": 1, "the rest": 10}, "states_at_the_fermi_level_per_eV_per_atom_of_its_element": {"La 5d": 0.68, "La 4f": 0.076, "Cu 3d": 0.12, "Al 3p": 0.37, "Ge 4s": 0.021, "Ge 4p": 0.38}}, "structure": {"origin_choice": 2, "cell": {"a": 4.206, "c": 10.324}, "sites": [["La", "2c", 0.25, 0.25, 0.2386], ["Cu", "2a", 0.75, 0.25, 0], ["Cu", "2c", 0.25, 0.25, 0.6335], ["Al", "2b", 0.75, 0.25, 0.5], ["Ge", "2c", 0.25, 0.25, 0.871]], "relaxed_in": "r²SCAN", "starting_structure": "a guess, made by putting other elements into a known structure and scaling its cell"}, "ground_state": {"method": "r²SCAN", "program": "our DFT code", "energy_above_hull_meV_per_atom": 22, "magnetic_order": "none"}, "notes_on_the_results": {"notes": ["Within 1.5 eV of the Fermi level the density of states, per eV and atom and averaged over about 0.1 eV, is highest (0.87) at −0.75 eV. It stays above half of that from −2.08 to −0.23 eV, which reaches beyond those 1.5 eV. Within 1.5 eV of the Fermi level it is lowest (0.16) at +1.00 eV."]}, "run_times": {"this_property": ["Our DFT code, r²SCAN single point with density of states (10 atoms, 324 k-points, 1,792-point k-mesh for the density of states): 19 s on 16 vCPUs (AMD EPYC)."]}}